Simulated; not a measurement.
{"material": "SiO₂ on Si(001), rough model", "what": "A dielectric film's permittivity, and the inverse capacitance of its ideal interface, calculated in r²SCAN+rVV10", "check_against_measurements": "Neither the interface capacitance nor the permittivity was checked against measurements on such a channel. On six capacitors the same method's interface capacitance failed its check, doing worse than guessing. So it is only this model interface's, and shouldn't be taken for a real device's.", "starting_cell": "The slab has 30 Å of Si(001), at r²SCAN's lattice constant (a = 5.444 Å), under 14 Å of SiO₂. The oxide is one small network of SiO₄ tetrahedra, of about 2.2 g/cm³ on average, which stands in for the glass but repeats with the cell. The middle of its widest cage is about 3.2 Å from the nearest atom. No bond dangles, and hydrogen closes both outer faces. The cell has five Si atoms that bond both to O and to the semiconductor. They lie over 3.6 Å of height, and of them one has one O neighbour, one has two O neighbours and three have three O neighbours. Three O atoms each bridge two of them. It is from 256 networks that were annealed by switching bonds under a model of springs. Of the denser ones with this bonding, the learned potential PET-MAD picked and annealed four of low energy, and r²SCAN's energies chose among those. It is metastable, as PET-MAD puts a network with another bonding at least 1 eV a cell lower. A real interface has many local structures, and this is only one. It was relaxed in r²SCAN with its top free. Two dozen coolings of 3 ps with PET-MAD, which began at 700 to 1900 K, all returned to it. Those r²SCAN runs were in the DFT code. The runs that made it aren't among those below.", "relaxation": "r²SCAN+rVV10 in the DFT code relaxed that cell again, to 0.01 eV/Å, on r²SCAN's lattice, at which it leaves the channel in slight tension (about 0.6% in Ge), with no spin and with only its lowest 3 Å held. No atom moved more than 0.22 Å. It wasn't searched for unstable modes.", "warnings": ["The channel is only about 2 to 3 nm thick, so it is a quantum well and not a wafer's inversion layer. The inverse capacitance includes the carriers' depth in it, and so depends on its thickness, on their sign and density, and on whether the interface holds them. In many such cells they spread through the whole well.", "The k-mesh is too coarse to resolve the subbands away from Γ, or any other valleys, and there is no spin–orbit coupling. Neither effect was tested.", "So small a cell of a glass gives only rough values."], "definitions": "The permittivity is along the film's normal. For a film of thickness t, 1/C per area is t/(ε ε₀) plus this one interface's inverse capacitance, and a capacitor's other interface adds its own. t counts from an arbitrary plane between the two sides, at the height 36.76 Å in the structure below, and each Å by which that plane is moved into the film adds 11.29/ε m²/F. A negative value only means that the film acts thinner than t. The added oxide thickness is the same quantity in Å of SiO₂. The channel's quantum capacitance is left out, and is a further term in series, which can be far larger.", "with_relaxed_ions": {"method": "r²SCAN+rVV10, on 4×4 k-points with 0.026 eV of Fermi–Dirac smearing. A charged sheet over the film draws in 3×10¹² electrons per cm², and the values come from a straight line through the potential's change in the film. The ions relax in its field, at 0 K, with the film free along its normal and in shear but clamped in its plane. Constant forces cancel those that the first relaxation left.", "program": "The DFT code (PAW, 500 eV)", "known_error": "The inverse capacitance depends on the model by several m²/F. Two of CaF₂ on Si(111), with 20 and 30 Å of Si, differ by 3.2. Four of SiO₂ on Si(001), with different bonding, were nearly 5 apart in a trial, which missed our bar of 2.9. The permittivity's error is unknown here. In thicker, unstrained crystalline films on metals it was a median of 4% from measurements, but four of five above 30 were 18 to 110% too high.", "warnings": ["Some of these results are doubtful; see the notes after them."], "why_null": "The film is too thin or uneven for one permittivity, which varies by 3% in its middle.", "errors_from_the_lines_bend_and_any_leak_alone": {"permittivity": 0.1, "inverse_capacitance_m2_per_F": 0.7}, "static_permittivity": null, "inverse_interface_capacitance_m2_per_F": 9.6, "added_oxide_thickness_A": 3.3, "notes_on_the_results": {"warnings": ["The gate stack's results may be inaccurate because the permittivity varies by 3.2% near the middle of the film. Use a thicker film of one material."]}}, "with_frozen_ions": {"method": "r²SCAN+rVV10, on 4×4 k-points with 0.026 eV of Fermi–Dirac smearing. A charged sheet over the film draws in 3×10¹² electrons per cm², and the values come from a straight line through the potential's change in the film. The ions are frozen.", "program": "The DFT code (PAW, 500 eV)", "known_error": "The inverse capacitance depends on the model by several m²/F. Two of CaF₂ on Si(111), with 20 and 30 Å of Si, differ by 3.2. Four of SiO₂ on Si(001), with different bonding, were nearly 5 apart in a trial, which missed our bar of 2.9. The permittivity's error is unknown here. In thicker, unstrained crystalline films on metals it was 5% too high on average.", "warnings": ["Some of these results are doubtful; see the notes after them."], "errors_from_the_lines_bend_and_any_leak_alone": {"permittivity": 0.04, "inverse_capacitance_m2_per_F": 0.8}, "electronic_permittivity": 2.13, "inverse_interface_capacitance_m2_per_F": 9.8, "added_oxide_thickness_A": 3.4, "notes_on_the_results": {"warnings": ["The gate stack's results may be inaccurate because the permittivity varies by 2.1% near the middle of the film. Use a thicker film of one material."]}}, "structure": {"about": "As relaxed above.", "cell_in_the_plane_A": [[7.699, 0.0], [0.0, 7.699]], "symbols": "Si Si Si Si Si Si Si Si Si Si Si Si Si Si Si Si Si Si Si Si Si Si Si Si Si Si Si Si Si Si Si Si Si Si Si Si Si Si Si Si Si Si Si Si Si Si Si Si Si Si Si Si Si Si Si Si Si Si Si Si Si Si Si Si Si Si Si Si Si Si Si Si Si Si Si Si Si Si Si Si Si Si Si Si Si Si Si Si H H H H H H H H Si Si Si Si Si Si Si Si Si Si Si Si Si Si Si Si Si Si Si H H H H O O O O O O O O O O O O O O O O O O O O O O O O O O O O O O O O O O O O O O O O", "positions_A": "6.15 6.87 42.53; 4.07 1.12 38.04; 6.16 5.16 36.54; 3.36 7.30 49.72; 5.60 2.00 34.48; 5.26 5.75 34.40; 1.82 2.02 34.67; 2.82 5.73 34.47; 5.72 3.87 33.07; 5.73 0.01 33.22; 1.97 0.01 33.39; 2.03 3.87 33.20; 3.84 3.80 31.71; 3.81 0.04 31.86; 0.04 7.67 31.98; 0.05 3.89 31.89; 3.84 1.88 30.41; 3.81 5.80 30.49; 0.04 1.91 30.59; 0.00 5.80 30.53; 5.83 1.90 29.17; 5.77 5.79 29.17; 1.90 1.91 29.12; 1.90 5.80 29.13; 5.79 3.85 27.83; 5.80 7.70 27.79; 1.91 7.70 27.76; 1.91 3.85 27.79; 3.86 3.85 26.46; 3.86 7.70 26.44; 7.69 7.69 26.40; 7.69 3.85 26.43; 3.85 1.93 25.09; 3.86 5.77 25.09; 7.69 1.93 25.07; 0.00 5.76 25.06; 5.77 1.93 23.72; 5.77 5.77 23.71; 1.93 1.93 23.72; 1.94 5.77 23.72; 5.77 3.85 22.35; 5.77 7.70 22.36; 1.93 7.70 22.37; 1.93 3.85 22.36; 3.85 3.85 21.00; 3.85 7.70 21.01; 0.00 7.70 21.01; 0.00 3.85 21.01; 3.85 1.92 19.64; 3.85 5.78 19.65; 0.00 1.92 19.65; 0.00 5.78 19.65; 5.78 1.92 18.29; 5.78 5.77 18.29; 1.92 1.92 18.29; 1.92 5.77 18.29; 5.78 3.85 16.94; 5.78 7.70 16.93; 1.92 7.70 16.93; 1.92 3.85 16.93; 3.85 3.85 15.58; 3.85 7.70 15.58; 0.00 7.70 15.58; 0.00 3.85 15.58; 3.85 1.92 14.22; 3.85 5.77 14.22; 0.00 1.92 14.22; 0.00 5.77 14.22; 5.77 1.92 12.86; 5.77 5.77 12.86; 1.93 1.92 12.86; 1.93 5.77 12.86; 5.77 3.85 11.51; 5.77 7.70 11.51; 1.93 7.70 11.51; 1.93 3.85 11.51; 3.85 3.85 10.15; 3.85 7.70 10.15; 0.00 7.70 10.15; 0.00 3.85 10.15; 3.85 1.92 8.80; 3.85 5.77 8.80; 0.00 1.92 8.80; 0.00 5.77 8.80; 5.77 1.92 7.43; 5.77 5.77 7.43; 1.92 1.92 7.43; 1.92 5.77 7.43; 5.77 0.77 6.50; 5.77 3.08 6.50; 5.77 6.93 6.50; 5.77 4.62 6.50; 1.92 3.08 6.50; 1.92 0.77 6.50; 1.92 4.62 6.50; 1.92 6.93 6.50; 3.76 2.22 35.97; 3.34 4.30 36.97; 6.90 4.21 41.19; 2.33 1.24 44.60; 1.79 4.40 39.64; 4.19 2.98 40.60; 0.07 5.36 47.40; 1.79 7.51 39.58; 6.97 0.03 37.95; 2.63 6.83 46.73; 3.58 0.51 41.97; 5.01 2.66 45.33; 6.13 1.07 50.41; 7.42 6.04 50.48; 7.27 1.86 43.31; 4.76 4.56 50.20; 6.18 2.92 48.04; 7.44 2.34 35.83; 5.41 5.81 45.45; 2.27 0.06 50.59; 6.03 2.01 51.53; 0.88 5.56 51.24; 4.17 3.55 51.08; 7.11 0.47 42.49; 7.12 6.29 37.22; 4.75 7.11 41.72; 7.13 3.84 36.44; 4.02 6.37 46.05; 2.54 5.43 36.08; 2.92 7.46 48.18; 0.24 4.05 39.94; 3.46 2.31 45.03; 4.67 0.50 50.02; 2.96 0.30 43.44; 5.78 6.53 44.06; 4.81 4.90 37.46; 4.30 2.24 39.18; 7.12 7.58 50.86; 5.38 4.05 40.67; 7.01 5.69 41.83; 5.23 4.24 45.17; 2.74 3.67 40.73; 2.69 0.30 38.32; 5.38 0.17 38.21; 1.56 5.61 46.82; 6.13 5.13 50.86; 5.12 3.93 48.75; 7.71 5.98 48.88; 2.35 0.53 40.91; 3.68 5.74 50.01; 6.63 6.07 46.49; 4.31 1.96 41.85; 5.40 2.19 46.83; 0.21 0.08 39.28; 1.95 0.29 45.84; 6.02 1.91 44.33; 7.45 3.77 47.47; 2.28 3.96 38.17; 0.98 1.95 44.09; 2.03 5.96 39.80; 6.73 1.84 49.10; 7.49 1.26 37.05; 7.25 3.11 42.30"}, "run_times": ["r²SCAN+rVV10 relaxation of the stack in the DFT code (159 atoms): 207 s on 32 vCPUs (AMD EPYC).", "r²SCAN+rVV10 gating of the stack with frozen ions in the DFT code (159 atoms): 615 s on 16 vCPUs (AMD EPYC).", "r²SCAN+rVV10 gating of the stack with relaxed ions in the DFT code (159 atoms): 1,292 s on 32 vCPUs (AMD EPYC)."]}